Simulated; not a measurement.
{"property": "structure and energy of a dislocation's core", "host": "Ge", "host_structure": "diamond-cubic", "dislocation": "perfect 60° dislocation", "burgers_vector": "1/2⟨110⟩, 4.02 Å long", "line": "⟨110⟩", "glide_plane": "{111}", "form": "glide set, with a 5/7 ring and its core atoms paired along the line (rings as seen along the line)", "series": "The perfect 60° dislocation by host and by form, and the dislocations of Ge.", "cell": "A periodic cell of 288 atoms, 8.0 Å long along the line, has two straight dislocations of opposite sign. Each lies 20 Å from the nearest other, and the cell was strained to cancel its mean stress, except along the line. They were begun undissociated, and the cell is too small for widely split partials.", "method": "Plane-wave PAW DFT, at 0 K, with no vibrations or spin–orbit coupling. Every run has a cutoff of 330 eV (the middle of its fade, and below the program's default for many elements), with the DFT code's larger frozen core for Ge, and Gaussian smearing of 0.01 eV. r²SCAN relaxed the structures, at its own lattice. The values in HSE06 and a dielectric-dependent r²SCAN hybrid (5.6% exact exchange, which is 1/ε∞ in r²SCAN) are single points on those. Each supercell's energy follows the DFT code's search for lower electronic states, magnetic ones included. Forces are under 0.005 eV/Å on a 1×1×2 k-mesh that is shifted by a quarter step. The final energies and bands are on Γ-centred meshes, of 1×1×6 in r²SCAN, and 1×1×4 in HSE06 and the dielectric-dependent r²SCAN hybrid.", "search": "Classical potentials, fitted to other crystals of this sort or to this one, relaxed 9527 starts from elasticity, some after heating. DFT relaxed 4 of their low or well-known forms. The learned potential PET-MAD then relaxed 320 random leaps from the lowest, and DFT relaxed 1 of its other forms. Only neutral cells of this period were tried.", "definition": "Energies are for each Å of one dislocation, as the mean of the two. The excess is over the same atoms in the perfect crystal, and depends on this cell. The core's energy is that less the array's anisotropic elastic energy, such that a lone dipole of width d along x has 2 E_core + 2 K ln(d/b). So it depends on the choice of b as the core's radius. The excess volume is the cell's over the crystal's for the same atoms, at the crystal's length along the line. Forms are compared by the core's energy, with r²SCAN's elastic energies in every method.", "known_errors": "This kind of calculation missed its check against measurements. Only 4 of 11 HSE06 level depths were within a factor of 1.5 (median error 61%), and those of partials in CdTe, ZnSe and GaN, which charge each other in these cells, were 680–850% too deep. r²SCAN matched 9 of 11 imaged forms, no better than guessing, missing AlN's edge and GaN's mixed core. Two spacings in CdTe were 1% and 11% too wide. Energies and bond lengths are unchecked. For the lowest forms of 12 partials and Lomer dislocations, a cell with 1.8 times the atoms changed the core's energy by 0.005 eV/Å (2%) on average, and the array's HSE06 gap by 0.05 eV (5%). Split and metallic cores can change several times as much. In 19 random cases, twice as many leaps from another seed found a lower form twice, by up to 0.015 eV/Å (4%), and once missed the first search's, by 0.07 eV/Å (12%). In 58 tests of r²SCAN, PBEsol and RPBE on small cells, these settings gave forces within 0.5% of those at 600 eV with the default cores.", "doubts": ["Some of these results are doubtful; see the notes after them."], "excess_energy_eV_per_ang": {"r²SCAN": 0.929, "HSE06": 0.944, "dielectric-dependent r²SCAN hybrid": 0.958}, "in_r²SCAN": {"core_energy_eV_per_ang": 0.198, "elastic_energy_eV_per_ang": 0.731, "prefactor_K_eV_per_ang": 0.515, "excess_volume_ang3_per_ang": 2.8, "crystal": {"lattice_ang": {"a": 5.678}, "stiffness_GPa": {"C11": 126, "C12": 44, "C44": 67}}}, "forms": {"energy_over_r²SCAN's_lowest_form_eV_per_ang": {"glide set, with a 5/7 ring and its core atoms paired along the line (rings as seen along the line)": {"r²SCAN": 0.0, "HSE06": 0.0, "dielectric-dependent r²SCAN hybrid": 0.0}, "glide set, with a 5/7 ring and a single period (rings as seen along the line)": {"r²SCAN": 0.085, "HSE06": 0.107, "dielectric-dependent r²SCAN hybrid": 0.093}, "another bonding, which relaxed from the start 'shuffle set, reconstructed', split or spread over 7 Å": {"r²SCAN": 0.095, "HSE06": 0.116, "dielectric-dependent r²SCAN hybrid": 0.102}}, "caution": "Some of these results are doubtful; see the notes after them.", "starts_that_gave_no_form_of_their_own": {"shuffle set, with a fivefold column": "It became like the form: shuffle set, reconstructed, split or spread over 6 Å."}, "notes_on_the_results": {"caution": ["The forms' two cores ended from 18 to 22 Å apart along x. The elastic term makes up for that only roughly: one 60° core of Si differed by 0.06 eV/Å (18%) between 17 and 21 Å."]}}, "Kohn_Sham_levels": {"about": "In eV above the perfect crystal's valence edge, as the potential at the atoms farthest from the cores places it, and at the mesh's k-points. They include the shifts from the array's strain. Where has_gap is false, bands overlap or are partly filled. bands has up to four filled and four empty ones that reach into the gap (in a magnetic cell each is one spin's), each as its lowest and highest level, its filling, and at its end nearest mid-gap its shares within 2.3 bonds of each core (where an even spread gives 0.10).", "r²SCAN": {"crystal's_gap": 0.34, "highest_filled_level": 0.04, "lowest_empty_level": 0.11, "has_gap": true}, "HSE06": {"crystal's_gap": 0.77, "highest_filled_level": 0.15, "lowest_empty_level": 0.31, "has_gap": true, "bands": [[-0.3, 0.07, 1.0, 0.1, 0.1], [-0.29, 0.15, 1.0, 0.1, 0.1], [0.31, 0.92, 0.0, 0.16, 0.16], [0.6, 0.97, 0.0, 0.14, 0.14], [0.61, 1.02, 0.0, 0.08, 0.08], [0.64, 1.06, 0.0, 0.21, 0.21]]}, "dielectric-dependent r²SCAN hybrid": {"crystal's_gap": 0.59, "highest_filled_level": 0.11, "lowest_empty_level": 0.19, "has_gap": true}}, "structure_in_r²SCAN": {"about": "z is along the line, and y normal to {111}. The atoms nearest to a core are given as element, x, y and z in Å from its middle, and Löwdin charge in e (less the cell's mean). Atoms count as bonded within 1.2 times the crystal's bond.", "cell_ang": [[19.06, -19.8, -1.05], [22.67, 19.8, 0.63], [0.0, 0.0, 8.03]], "one of the two cores": {"period_ang": 8.03, "in_8.03_ang_of_line": {"rings_of_3_4_5_or_7_atoms": {"5": 5, "7": 6}, "atoms_without_their_four_usual_neighbours": {}}, "shortest_and_longest_bonds_ang": {"Ge–Ge": [2.38, 2.67]}, "least_and_greatest_bond_angle_deg": [92, 139], "least_and_greatest_Voronoi_volume_percent_over_the_crystal's": [-8.5, 16.2], "atoms": ["Ge -0.56 0.87 7.11 -0.01", "Ge -0.64 0.93 1.63 -0.02", "Ge 1.58 0.72 2.82 -0.02", "Ge 1.83 0.67 6.95 0.00", "Ge -2.52 -0.36 6.36 0.01", "Ge 2.53 -0.34 4.85 0.02", "Ge -2.59 -0.32 2.27 0.00", "Ge 2.71 -0.35 0.94 0.00", "Ge -0.97 3.07 5.98 -0.03", "Ge -1.96 -2.74 2.53 0.00", "Ge 1.95 -2.78 4.83 0.00", "Ge 1.99 -2.77 0.83 0.00", "Ge -1.96 -2.79 6.56 0.00", "Ge -1.05 3.28 1.82 -0.01", "Ge -0.58 -3.47 0.60 0.00", "Ge -0.60 -3.49 4.60 0.01", "Ge -3.72 0.50 4.28 0.02", "Ge 2.21 3.04 3.34 -0.01", "Ge 2.28 3.06 7.37 -0.01", "Ge -3.87 0.45 0.23 0.01", "Ge 1.21 3.93 5.43 -0.01", "Ge 1.21 4.00 1.39 0.00", "Ge -2.09 3.86 3.94 0.02", "Ge -2.16 4.04 7.86 0.00"]}}, "notes_on_the_results": {"doubts": ["In r²SCAN this cell has little or no gap, so its energy and structure may depend on the few k-points along the line, and a hybrid's gap or moments there can be false.", "The DFT code warned of gap_may_close in the dielectric-dependent r²SCAN hybrid."]}, "run_times": ["r²SCAN relaxations of a clean dipole's atoms and cell, in the DFT code, 2 runs (288 atoms): 420 to 425 s each on 16 vCPUs (AMD EPYC).", "r²SCAN band edges of a clean dipole, in the DFT code, 2 runs (288 atoms): 40 to 47 s each on 16 vCPUs (AMD EPYC).", "r²SCAN band edges of a clean dipole, in the DFT code (288 atoms): 22 s on one H100.", "r²SCAN single point of a clean dipole, with a search for lower electronic states, in the DFT code (288 atoms): 239 s on 16 vCPUs (AMD EPYC).", "HSE06 single point of a clean dipole, with a search for lower electronic states, in the DFT code (288 atoms): 27 s on one H200.", "dielectric-dependent r²SCAN hybrid single point of a clean dipole, with a search for lower electronic states, in the DFT code (288 atoms): 50 s on one H100.", "a search for other forms of the cores, with the learned potential PET-MAD, 2 runs (288 atoms): 481 to 486 s each on 16 vCPUs (AMD EPYC, Intel Xeon).", "r²SCAN single point of the perfect supercell, with a search for lower electronic states, in the DFT code (288 atoms): 203 s on 16 vCPUs (AMD EPYC).", "HSE06 single point of the perfect supercell, with a search for lower electronic states, in the DFT code (288 atoms): 20 s on one H100.", "dielectric-dependent r²SCAN hybrid single point of the perfect supercell, with a search for lower electronic states, in the DFT code (288 atoms): 26 s on one H100."]}